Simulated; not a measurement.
{"series": "Selective deposition: Hf(NMe₂)₄ [tetrakis(dimethylamido)hafnium] on a layer of each inhibitor on amorphous MoO₃ with 4.1 OH per nm² (a model of molybdenum's native oxide)", "what_changes": "the inhibitor", "about": "These values are gathered from the members' own records, and the series may have further members that aren't given here. A pair of members is compared in the methods that have both. The methods disagree on it if two put it in opposite orders, each by more than any stated margin, and it's otherwise too close to tell if one is within that margin. Signs are counted likewise. A percentage is null where the mean size is within the margin. Agreement between methods doesn't show that they're right.", "quantities": [{"quantity": "the whole precursor's adsorption energy on the full layer, in eV", "methods_and_checks": ["Plane-wave PAW DFT on slabs in the DFT code. Learned potentials proposed the structures, r²SCAN+rVV10 converged them, and any other method is a single point on those. Energies have no zero-point terms. Each member has the fastest of its searched reactions, by transition-state theory at 250 °C and 10 Pa, so the sort can change along the series. A product can fall back until its by-product leaves, or until a further step uses it up, which is assumed to take a second. An H atom that splits off an arriving molecule on a metal is assumed not to return. The layer is one packing in a small periodic cell, on an ideal slab, and a missing molecule repeats in every cell. A real layer has a range of gaps, and boundaries and dirt, and can spread aside to make room. A co-reactant can also change it, as by hydrolysing a silane's remaining ligands. So these numbers don't say whether a real film grows. No barrier in a layer has been checked against a measurement. Forty cases on layers were searched again, from another seed and with twice the effort. In r²SCAN+rVV10, 76 bound states moved by 0.06 eV on average (5% of the binding), and three were lower by 0.2 to 0.9 eV. 126 reactions' tops moved by 0.15 eV (13% of their mean distance from the gas's level): 12 were lower by 0.2 to 1.3 eV, and 14 higher by 0.2 to 1.0. So the fastest rate at 250 °C moved over a hundredfold on 17 of 75 faces. Both searches share their potentials and their rules for sites, and can miss the same path. These are calculated steps on ideal slabs, and no forecast of whether or where a film grows, even where the methods agree. A rule that we built on such steps called 22 of 50 published cases of selective deposition rightly (44%), where always saying “no selectivity” gets 25."], "members": [{"member": "AcOH [acetic acid]", "rev-vdW-DF2": -1.08, "optB88-vdW": -1.5, "HSE06-D3(BJ)": -1.63}, {"member": "BuPO₃H₂ [butylphosphonic acid]", "r²SCAN+rVV10": -1.4, "rev-vdW-DF2": -1.02, "optB88-vdW": -1.52, "HSE06-D3(BJ)": -1.19}, {"member": "BuSH [butanethiol]", "r²SCAN+rVV10": -0.95, "rev-vdW-DF2": -0.83, "optB88-vdW": -1.28, "HSE06-D3(BJ)": -0.89}, {"member": "EtOH [ethanol]", "r²SCAN+rVV10": -1.88, "rev-vdW-DF2": -1.32, "optB88-vdW": -1.87, "HSE06-D3(BJ)": -1.71}, {"member": "SiMe₂(NMe₂)₂ [bis(dimethylamino)dimethylsilane]", "r²SCAN+rVV10": -1.27, "rev-vdW-DF2": -0.92, "optB88-vdW": -1.46, "HSE06-D3(BJ)": -1.21}, {"member": "SiMe₃(NMe₂) [(dimethylamino)trimethylsilane]", "r²SCAN+rVV10": -0.81, "rev-vdW-DF2": -0.68, "optB88-vdW": -1.08, "HSE06-D3(BJ)": -0.88}, {"member": "aniline", "r²SCAN+rVV10": -1.92, "rev-vdW-DF2": -1.5, "optB88-vdW": -2.03, "HSE06-D3(BJ)": -1.97}, {"member": "hexyne [3-hexyne]", "r²SCAN+rVV10": -0.66, "rev-vdW-DF2": -0.54, "optB88-vdW": -0.89, "HSE06-D3(BJ)": -0.68}, {"member": "pyridine", "r²SCAN+rVV10": -1.04, "rev-vdW-DF2": -0.92, "optB88-vdW": -1.32, "HSE06-D3(BJ)": -1.04}]}, {"quantity": "the energy of the fastest reaction's top on the full layer, from the reactants, in eV"}, {"quantity": "the whole precursor's adsorption energy on the layer with one molecule missing, in eV", "methods_and_checks": ["Plane-wave PAW DFT on slabs in the DFT code. Learned potentials proposed the structures, r²SCAN+rVV10 converged them, and any other method is a single point on those. Energies have no zero-point terms. Each member has the fastest of its searched reactions, by transition-state theory at 250 °C and 10 Pa, so the sort can change along the series. A product can fall back until its by-product leaves, or until a further step uses it up, which is assumed to take a second. An H atom that splits off an arriving molecule on a metal is assumed not to return. The layer is one packing in a small periodic cell, on an ideal slab, and a missing molecule repeats in every cell. A real layer has a range of gaps, and boundaries and dirt, and can spread aside to make room. A co-reactant can also change it, as by hydrolysing a silane's remaining ligands. So these numbers don't say whether a real film grows. No barrier in a layer has been checked against a measurement. Forty cases on layers were searched again, from another seed and with twice the effort. In r²SCAN+rVV10, 76 bound states moved by 0.06 eV on average (5% of the binding), and three were lower by 0.2 to 0.9 eV. 126 reactions' tops moved by 0.15 eV (13% of their mean distance from the gas's level): 12 were lower by 0.2 to 1.3 eV, and 14 higher by 0.2 to 1.0. So the fastest rate at 250 °C moved over a hundredfold on 17 of 75 faces. Both searches share their potentials and their rules for sites, and can miss the same path. These are calculated steps on ideal slabs, and no forecast of whether or where a film grows, even where the methods agree. A rule that we built on such steps called 22 of 50 published cases of selective deposition rightly (44%), where always saying “no selectivity” gets 25."], "members": [{"member": "AcOH [acetic acid]", "r²SCAN+rVV10": -1.85, "rev-vdW-DF2": -1.33, "optB88-vdW": -1.78, "HSE06-D3(BJ)": -1.86}, {"member": "BuPO₃H₂ [butylphosphonic acid]", "r²SCAN+rVV10": -1.95, "rev-vdW-DF2": -1.58, "optB88-vdW": -2.08, "HSE06-D3(BJ)": -1.6}, {"member": "BuSH [butanethiol]", "r²SCAN+rVV10": -0.98, "rev-vdW-DF2": -0.87, "optB88-vdW": -1.34, "HSE06-D3(BJ)": -0.78}, {"member": "EtOH [ethanol]", "r²SCAN+rVV10": -2.22, "rev-vdW-DF2": -1.79, "optB88-vdW": -2.32, "HSE06-D3(BJ)": -2.26}, {"member": "SiMe₂(NMe₂)₂ [bis(dimethylamino)dimethylsilane]", "r²SCAN+rVV10": -2.11, "rev-vdW-DF2": -1.61, "optB88-vdW": -2.13, "HSE06-D3(BJ)": -1.97}, {"member": "SiMe₃(NMe₂) [(dimethylamino)trimethylsilane]", "r²SCAN+rVV10": -1.55, "rev-vdW-DF2": -1.16, "optB88-vdW": -1.72, "HSE06-D3(BJ)": -1.25}, {"member": "aniline", "r²SCAN+rVV10": -1.86, "rev-vdW-DF2": -1.47, "optB88-vdW": -1.94, "HSE06-D3(BJ)": -1.92}, {"member": "hexyne [3-hexyne]", "r²SCAN+rVV10": -1.08, "rev-vdW-DF2": -0.94, "optB88-vdW": -1.41, "HSE06-D3(BJ)": -0.91}, {"member": "pyridine", "r²SCAN+rVV10": -1.38, "rev-vdW-DF2": -1.08, "optB88-vdW": -1.52, "HSE06-D3(BJ)": -0.91}], "agreement": {"margin": 0.1, "all methods": {"on_each_member's_sign": {"agree": 9, "disagree": 0}, "on_each_pair's_order": {"agree": 27, "disagree": 2, "too_close_to_tell": 7}}, "rev-vdW-DF2 against r²SCAN+rVV10": {"on_each_member's_sign": {"agree": 9, "disagree": 0}, "on_each_pair's_order": {"agree": 30, "disagree": 0, "too_close_to_tell": 6}, "mean_difference": 0.35, "mean_absolute_difference_as_percent_of_the_mean_size": 21.0, "mean_absolute_difference_in_changes_between_members_as_percent_of_their_mean_size": 31.6}, "optB88-vdW against r²SCAN+rVV10": {"on_each_member's_sign": {"agree": 9, "disagree": 0}, "on_each_pair's_order": {"agree": 30, "disagree": 0, "too_close_to_tell": 6}, "mean_difference": -0.14, "mean_absolute_difference_as_percent_of_the_mean_size": 9.3, "mean_absolute_difference_in_changes_between_members_as_percent_of_their_mean_size": 30.2}, "HSE06-D3(BJ) against r²SCAN+rVV10": {"on_each_member's_sign": {"agree": 9, "disagree": 0}, "on_each_pair's_order": {"agree": 30, "disagree": 0, "too_close_to_tell": 6}, "mean_difference": 0.169, "mean_absolute_difference_as_percent_of_the_mean_size": 11.6, "mean_absolute_difference_in_changes_between_members_as_percent_of_their_mean_size": 41.8}}}, {"quantity": "the energy of the fastest reaction's top on the layer with one molecule missing, from the reactants, in eV"}]}